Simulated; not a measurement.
{"material": "amorphous Si₇₀Mg₃₀ oxide", "family": "silicate, aluminate and oxynitride glasses", "design": {"Al": 0, "Mg": 30, "Sr": 0, "La": 0, "Y": 0, "Sc": 0, "Ta": 0, "Ti": 0, "nitrogen": 0}, "nominal_atomic_percent": {"Si": 25.93, "Mg": 11.11, "O": 62.96}, "method": "One small cell of this glass, which a learned potential quenched from the melt. r²SCAN in the DFT code relaxed the atoms without spin, in a cell whose volume the potential had set, and HSE06 was run on the result. A gap lies between a cell's highest filled and lowest empty levels at Γ, so tail and defect states count. The formation energy is from the elements' crystals and O₂ and N₂ molecules, with no correction. The quench is many orders of magnitude faster than any real melt's, and the glass has no hydrogen or pores, so a deposited film may be denser or lighter. This composition may crystallise or unmix when it is really melted.", "check_against_measurements": "None of these values has been checked against measurements.", "atoms_in_the_cell": {"Mg": 9, "O": 51, "Si": 21}, "shows_crystalline_order": false, "formation_energy_ev_per_atom": -2.905, "r2scan_gap_ev": 4.418, "hse06_gap_ev": 5.5, "relaxation": {"converged": true, "steps": 6, "energy_change_ev": -0.079, "largest_force_left_ev_per_angstrom": 0.046}, "structure_from_the_learned_potential": {"cubic_cell_side_angstrom": 10.405, "positions_angstrom": {"Mg": [[2.442, 1.982, 6.72], [0.052, 3.129, 8.24], [9.77, 2.289, 5.262], [8.351, 5.116, 5.001], [4.287, 2.959, 9.731], [6.605, 8.343, 8.303], [0.926, 4.502, 3.752], [6.209, 5.379, 10.289], [8.683, 4.707, 2.219]], "O": [[8.475, 7.146, 8.719], [0.068, 5.56, 2.33], [1.587, 3.771, 7.245], [5.356, 9.775, 8.083], [3.138, 4.414, 2.94], [5.093, 5.473, 1.724], [8.088, 8.87, 0.003], [6.233, 3.381, 9.917], [9.476, 3.838, 4.177], [4.852, 8.755, 5.172], [0.948, 1.304, 7.966], [3.791, 0.452, 6.17], [5.614, 7.68, 2.968], [3.107, 1.232, 2.851], [7.592, 3.215, 1.769], [1.286, 1.96, 4.802], [8.403, 8.371, 6.578], [2.711, 7.141, 9.048], [0.289, 3.453, 10.14], [1.869, 1.326, 0.088], [10.311, 7.27, 0.329], [3.483, 3.615, 5.553], [7.413, 5.747, 3.398], [2.345, 6.199, 1.208], [8.647, 0.473, 5.717], [2.795, 8.509, 6.894], [9.991, 0.267, 10.068], [5.107, 5.323, 4.351], [5.397, 0.003, 3.161], [9.129, 5.821, 6.544], [7.862, 6.181, 0.653], [1.7, 9.468, 9.119], [0.691, 0.173, 2.957], [2.872, 3.533, 0.693], [1.082, 8.013, 2.556], [4.096, 5.114, 9.976], [0.416, 7.69, 7.643], [6.349, 1.4, 6.78], [7.374, 9.102, 4.269], [5.513, 6.789, 8.8], [2.307, 9.305, 4.517], [8.103, 0.111, 8.298], [8.858, 2.519, 7.123], [1.762, 5.537, 5.21], [3.64, 5.482, 7.315], [10.036, 8.883, 4.612], [7.479, 1.022, 0.262], [0.995, 2.679, 2.257], [5.062, 2.677, 3.743], [4.067, 1.867, 8.168], [5.236, 1.84, 1.273]], "Si": [[1.039, 0.501, 9.352], [9.325, 7.172, 7.309], [1.4, 2.795, 0.651], [7.933, 1.193, 7.074], [8.728, 7.317, 10.342], [5.804, 9.012, 3.872], [4.951, 0.746, 7.417], [5.868, 6.075, 3.101], [3.996, 6.2, 8.726], [3.424, 9.317, 5.679], [1.875, 8.193, 8.168], [4.707, 1.419, 2.766], [6.74, 2.412, 0.724], [1.564, 1.502, 3.268], [8.43, 10.404, 9.909], [2.512, 4.754, 6.365], [3.455, 5.015, 1.31], [0.934, 9.141, 3.665], [4.186, 3.999, 4.138], [0.847, 6.739, 1.587], [8.624, 9.288, 5.244]]}}, "structure_relaxed_by_dft": {"cubic_cell_side_angstrom": 10.405, "positions_angstrom": {"Mg": [[2.44, 1.995, 6.706], [0.068, 3.121, 8.248], [9.775, 2.31, 5.262], [8.364, 5.152, 4.998], [4.304, 2.902, 9.762], [6.578, 8.35, 8.353], [0.925, 4.55, 3.782], [6.203, 5.369, 10.288], [8.703, 4.64, 2.273]], "O": [[8.493, 7.144, 8.717], [0.057, 5.549, 2.323], [1.58, 3.765, 7.223], [5.357, 9.775, 8.055], [3.106, 4.444, 2.946], [5.091, 5.452, 1.722], [8.058, 8.884, 10.379], [6.228, 3.375, 9.954], [9.48, 3.86, 4.19], [4.812, 8.717, 5.146], [0.956, 1.298, 7.967], [3.8, 0.462, 6.144], [5.62, 7.678, 2.945], [3.112, 1.219, 2.871], [7.586, 3.184, 1.823], [1.273, 1.936, 4.79], [8.44, 8.385, 6.588], [2.748, 7.152, 9.047], [0.311, 3.443, 10.145], [1.89, 1.318, 0.075], [10.291, 7.299, 0.354], [3.452, 3.63, 5.527], [7.409, 5.742, 3.39], [2.323, 6.184, 1.179], [8.65, 0.479, 5.711], [2.799, 8.521, 6.888], [9.997, 0.273, 10.069], [5.097, 5.337, 4.341], [5.408, 0.011, 3.195], [9.15, 5.839, 6.538], [7.837, 6.201, 0.631], [1.72, 9.464, 9.134], [0.693, 0.156, 2.913], [2.89, 3.513, 0.703], [1.098, 7.981, 2.575], [4.091, 5.106, 9.971], [0.448, 7.659, 7.657], [6.365, 1.421, 6.779], [7.339, 9.074, 4.322], [5.523, 6.758, 8.791], [2.277, 9.334, 4.52], [8.103, 0.137, 8.299], [8.874, 2.524, 7.113], [1.741, 5.585, 5.237], [3.626, 5.484, 7.314], [10.01, 8.881, 4.568], [7.499, 1.05, 0.256], [0.991, 2.656, 2.255], [5.05, 2.699, 3.726], [4.08, 1.872, 8.15], [5.24, 1.817, 1.279]], "Si": [[1.044, 0.495, 9.352], [9.347, 7.179, 7.315], [1.407, 2.776, 0.656], [7.946, 1.208, 7.073], [8.716, 7.331, 10.343], [5.784, 8.994, 3.873], [4.963, 0.751, 7.396], [5.868, 6.068, 3.09], [4.002, 6.185, 8.723], [3.41, 9.333, 5.667], [1.892, 8.195, 8.176], [4.71, 1.42, 2.773], [6.748, 2.416, 0.755], [1.56, 1.484, 3.261], [8.433, 0.014, 9.904], [2.494, 4.773, 6.356], [3.445, 5.008, 1.299], [0.927, 9.138, 3.646], [4.172, 4.017, 4.125], [0.835, 6.725, 1.582], [8.621, 9.298, 5.255]]}}, "run_times": ["a learned potential's quench at 7 K/ps in LAMMPS, 4 melts to a run, 4 runs (400 to 402 atoms): 4,829 to 4,918 s each on 4 vCPUs (AMD EPYC).", "a learned potential's quench of 6 small cells in LAMMPS (81 atoms): 267 s on 4 vCPUs (Intel Xeon).", "r²SCAN relaxation, 6 runs (81 atoms): 34 to 247 s each on 16 vCPUs (Intel Xeon).", "r²SCAN single point, 6 runs (81 atoms): 13 to 62 s each on 16 vCPUs (Intel Xeon).", "HSE06 single point, 6 runs (81 atoms): 64 to 153 s each on 16 vCPUs (Intel Xeon)."]}